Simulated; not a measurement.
{"series": "Ag clusters on bare TaC(100)", "what_changes": "the number of atoms", "about": "These values are gathered from the members' own records, and the series may have further members that aren't given here. A pair of members is compared in the methods that have both. The methods disagree on it if two put it in opposite orders, each by more than any stated margin, and it's otherwise too close to tell if one is within that margin. Signs are counted likewise. A percentage is null where the mean size is within the margin. Agreement between methods doesn't show that they're right.", "quantities": [{"quantity": "heaped less flat, for the whole cluster (positive if flat is lower), in eV", "methods_and_checks": ["Slab DFT in our DFT code, on the lowest flat and heaped clusters that a search with learned potentials and DFT found. Each semilocal method relaxed those, and any hybrid's or VASP's values are single points. A positive binding is a gain. One that breaks or much stretches a bond of the slab counts as reacted, and is used only where no other was found, or where most clusters react. A cluster is heaped if an atom sits on top of others, or stands over 1.2 Å above one and clearly further from the slab, so an upright one counts. Any other is called flat, and can be tilted, puckered or even three-dimensional. Either may be a saddle. This method missed our own marks against measurements. In r²SCAN+rVV10, dimers' binding on metals had a median error of 47% (0.09 eV; always guessing the measured median gives 34%), too strong in 6 of 14, with the right sign in 10 of 11 changes over 0.1 eV. Lone atoms' binding, nearly all on metals, had a median error of 26% (0.53 eV; always guessing the measured median gives 15%), too strong in 21 of 26, with the right sign in 48 of 62 changes over 0.1 eV. Whether the flat cluster of six is the lower gave the observed wetting in 50 of 59 pairs, and wrongly said 'wets' in 9 and 'does not wet' in 0, while guessing that metals alone are wetted gets 50. No nitride, silica or passivated face was among these. The search can miss a form's lowest cluster, and the slab, its mesh or a sheet's cell can be too small. A search of twice the effort from another seed, on 25 random pairs whose surface mostly stays intact, ended over 0.1 eV lower for 8 of 129 structures and as much higher for 1 (by at most 1.2 eV, or 11% of that one's binding against free atoms). It found 6 forms that the first hadn't, and missed 3. With a denser mesh (and a metal one layer thicker) or a wider sheet, the binding per atom of 12 clusters of four against free atoms moved by at most 0.09 eV (2%). Heaped less flat moved by at most 0.11 eV (10% of its mean size), but for one case whose new search missed the lowest heap, by 2.0 eV."], "members": [{"member": "2 atoms", "r²SCAN+rVV10": 0.63, "RPBE": 0.2, "PBEsol": 0.57}, {"member": "3 atoms", "r²SCAN+rVV10": 0.4, "RPBE": 0.07, "PBEsol": 0.32}, {"member": "4 atoms", "r²SCAN+rVV10": 0.53, "RPBE": 0.37, "PBEsol": 0.42}, {"member": "5 atoms", "r²SCAN+rVV10": 0.05, "RPBE": -0.08, "PBEsol": 0.02}, {"member": "6 atoms", "r²SCAN+rVV10": 0.01, "RPBE": 0.09, "PBEsol": -0.1}], "agreement": {"margin": 0.05, "all methods": {"on_each_member's_sign": {"agree": 3, "disagree": 1, "too_close_to_tell": 1}, "on_each_pair's_order": {"agree": 7, "disagree": 2, "too_close_to_tell": 1}}, "RPBE against r²SCAN+rVV10": {"on_each_member's_sign": {"agree": 3, "disagree": 0, "too_close_to_tell": 2}, "on_each_pair's_order": {"agree": 7, "disagree": 1, "too_close_to_tell": 2}, "mean_difference": -0.194, "mean_absolute_difference_as_percent_of_the_mean_size": 69.8, "mean_absolute_difference_in_changes_between_members_as_percent_of_their_mean_size": 70.9}, "PBEsol against r²SCAN+rVV10": {"on_each_member's_sign": {"agree": 3, "disagree": 0, "too_close_to_tell": 2}, "on_each_pair's_order": {"agree": 9, "disagree": 0, "too_close_to_tell": 1}, "mean_difference": -0.078, "mean_absolute_difference_as_percent_of_the_mean_size": 24.1, "mean_absolute_difference_in_changes_between_members_as_percent_of_their_mean_size": 12.2}}}, {"quantity": "binding of the last atom, against a lone adatom, in eV", "methods_and_checks": ["Slab DFT in our DFT code, on the lowest flat and heaped clusters that a search with learned potentials and DFT found. Each semilocal method relaxed those, and any hybrid's or VASP's values are single points. A positive binding is a gain. One that breaks or much stretches a bond of the slab counts as reacted, and is used only where no other was found, or where most clusters react. A cluster is heaped if an atom sits on top of others, or stands over 1.2 Å above one and clearly further from the slab, so an upright one counts. Any other is called flat, and can be tilted, puckered or even three-dimensional. Either may be a saddle. This method missed our own marks against measurements. In r²SCAN+rVV10, dimers' binding on metals had a median error of 47% (0.09 eV; always guessing the measured median gives 34%), too strong in 6 of 14, with the right sign in 10 of 11 changes over 0.1 eV. Lone atoms' binding, nearly all on metals, had a median error of 26% (0.53 eV; always guessing the measured median gives 15%), too strong in 21 of 26, with the right sign in 48 of 62 changes over 0.1 eV. Whether the flat cluster of six is the lower gave the observed wetting in 50 of 59 pairs, and wrongly said 'wets' in 9 and 'does not wet' in 0, while guessing that metals alone are wetted gets 50. No nitride, silica or passivated face was among these. The search can miss a form's lowest cluster, and the slab, its mesh or a sheet's cell can be too small. A search of twice the effort from another seed, on 25 random pairs whose surface mostly stays intact, ended over 0.1 eV lower for 8 of 129 structures and as much higher for 1 (by at most 1.2 eV, or 11% of that one's binding against free atoms). It found 6 forms that the first hadn't, and missed 3. With a denser mesh (and a metal one layer thicker) or a wider sheet, the binding per atom of 12 clusters of four against free atoms moved by at most 0.09 eV (2%). Heaped less flat moved by at most 0.11 eV (10% of its mean size), but for one case whose new search missed the lowest heap, by 2.0 eV."], "members": [{"member": "2 atoms", "r²SCAN+rVV10": 0.53, "RPBE": 0.26, "PBEsol": 0.54}, {"member": "3 atoms", "r²SCAN+rVV10": 0.79, "RPBE": 0.39, "PBEsol": 0.81}, {"member": "4 atoms", "r²SCAN+rVV10": 1.14, "RPBE": 0.85, "PBEsol": 1.06}, {"member": "5 atoms", "r²SCAN+rVV10": 0.76, "RPBE": 0.51, "PBEsol": 0.74}, {"member": "6 atoms", "r²SCAN+rVV10": 0.92, "RPBE": 0.57, "PBEsol": 0.94}], "agreement": {"margin": 0.05, "all methods": {"on_each_member's_sign": {"agree": 5, "disagree": 0}, "on_each_pair's_order": {"agree": 9, "disagree": 1}}, "RPBE against r²SCAN+rVV10": {"on_each_member's_sign": {"agree": 5, "disagree": 0}, "on_each_pair's_order": {"agree": 9, "disagree": 0, "too_close_to_tell": 1}, "mean_difference": -0.312, "mean_absolute_difference_as_percent_of_the_mean_size": 37.7, "mean_absolute_difference_in_changes_between_members_as_percent_of_their_mean_size": 27.5}, "PBEsol against r²SCAN+rVV10": {"on_each_member's_sign": {"agree": 5, "disagree": 0}, "on_each_pair's_order": {"agree": 9, "disagree": 0, "too_close_to_tell": 1}, "mean_difference": -0.01, "mean_absolute_difference_as_percent_of_the_mean_size": 3.6, "mean_absolute_difference_in_changes_between_members_as_percent_of_their_mean_size": 17.4}}}, {"quantity": "energy per atom over the bulk metal, in eV", "methods_and_checks": ["Slab DFT in our DFT code, on the lowest flat and heaped clusters that a search with learned potentials and DFT found. Each semilocal method relaxed those, and any hybrid's or VASP's values are single points. A positive binding is a gain. One that breaks or much stretches a bond of the slab counts as reacted, and is used only where no other was found, or where most clusters react. A cluster is heaped if an atom sits on top of others, or stands over 1.2 Å above one and clearly further from the slab, so an upright one counts. Any other is called flat, and can be tilted, puckered or even three-dimensional. Either may be a saddle. This method missed our own marks against measurements. In r²SCAN+rVV10, dimers' binding on metals had a median error of 47% (0.09 eV; always guessing the measured median gives 34%), too strong in 6 of 14, with the right sign in 10 of 11 changes over 0.1 eV. Lone atoms' binding, nearly all on metals, had a median error of 26% (0.53 eV; always guessing the measured median gives 15%), too strong in 21 of 26, with the right sign in 48 of 62 changes over 0.1 eV. Whether the flat cluster of six is the lower gave the observed wetting in 50 of 59 pairs, and wrongly said 'wets' in 9 and 'does not wet' in 0, while guessing that metals alone are wetted gets 50. No nitride, silica or passivated face was among these. The search can miss a form's lowest cluster, and the slab, its mesh or a sheet's cell can be too small. A search of twice the effort from another seed, on 25 random pairs whose surface mostly stays intact, ended over 0.1 eV lower for 8 of 129 structures and as much higher for 1 (by at most 1.2 eV, or 11% of that one's binding against free atoms). It found 6 forms that the first hadn't, and missed 3. With a denser mesh (and a metal one layer thicker) or a wider sheet, the binding per atom of 12 clusters of four against free atoms moved by at most 0.09 eV (2%). Heaped less flat moved by at most 0.11 eV (10% of its mean size), but for one case whose new search missed the lowest heap, by 2.0 eV."], "members": [{"member": "2 atoms", "r²SCAN+rVV10": 1.09, "RPBE": 0.72, "PBEsol": 1.0}, {"member": "3 atoms", "r²SCAN+rVV10": 0.91, "RPBE": 0.64, "PBEsol": 0.82}, {"member": "4 atoms", "r²SCAN+rVV10": 0.74, "RPBE": 0.48, "PBEsol": 0.67}, {"member": "5 atoms", "r²SCAN+rVV10": 0.71, "RPBE": 0.45, "PBEsol": 0.64}, {"member": "6 atoms", "r²SCAN+rVV10": 0.66, "RPBE": 0.42, "PBEsol": 0.59}], "agreement": {"margin": 0.04, "all methods": {"on_each_member's_sign": {"agree": 5, "disagree": 0}, "on_each_pair's_order": {"agree": 8, "disagree": 0, "too_close_to_tell": 2}}, "RPBE against r²SCAN+rVV10": {"on_each_member's_sign": {"agree": 5, "disagree": 0}, "on_each_pair's_order": {"agree": 8, "disagree": 0, "too_close_to_tell": 2}, "mean_difference": -0.28, "mean_absolute_difference_as_percent_of_the_mean_size": 34.1, "mean_absolute_difference_in_changes_between_members_as_percent_of_their_mean_size": 25.5}, "PBEsol against r²SCAN+rVV10": {"on_each_member's_sign": {"agree": 5, "disagree": 0}, "on_each_pair's_order": {"agree": 9, "disagree": 0, "too_close_to_tell": 1}, "mean_difference": -0.078, "mean_absolute_difference_as_percent_of_the_mean_size": 9.5, "mean_absolute_difference_in_changes_between_members_as_percent_of_their_mean_size": 5.7}}}]}